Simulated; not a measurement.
{"series": "Pairs of Hf on a site of Si with a defect on a site of Si in β-Si3N4, at the charge +1", "what_changes": "the partner", "about": "These values are gathered from the members' own records, and the series may have further members that aren't given here. A pair of members is compared in the methods that have both. The methods disagree on it if two put it in opposite orders, each by more than any stated margin, and it's otherwise too close to tell if one is within that margin. Signs are counted likewise. A percentage is null where the mean size is within the margin. Agreement between methods doesn't show that they're right.", "quantities": [{"quantity": "the relaxation volume with the Fermi level tied to the conduction band's edge, in Å³", "methods_and_checks": ["Plane-wave PAW DFT, from supercells' stresses, with each method on its own lattice. Against measurements, and as a share of their mean size, HSE06 missed the volumes of 12 dopants in Si, Ge, GaAs and diamond by 20% on average, the pressure shifts of 16 levels in Si, Ge, GaAs and InP by 19%, and the traceless dipoles of 6 defects in Si and diamond by 26%, with every clear sign right. Most of those levels' shifts are largely the band's own. No other host was checked, and so no oxide or nitride."], "members": [{"member": "C on a site of Si", "HSE06": 9.0, "DD-r²SCAN": 9.1, "r²SCAN": 9.0}, {"member": "P on a site of Si", "HSE06": 11.0, "DD-r²SCAN": 11.0, "r²SCAN": 11.2}], "agreement": {"margin": 0.7, "all methods": {"on_each_member's_sign": {"agree": 2, "disagree": 0}, "on_each_pair's_order": {"agree": 1, "disagree": 0}}, "DD-r²SCAN against HSE06": {"on_each_member's_sign": {"agree": 2, "disagree": 0}, "on_each_pair's_order": {"agree": 1, "disagree": 0}, "mean_difference": 0.05, "mean_absolute_difference_as_percent_of_the_mean_size": 0.5, "mean_absolute_difference_in_changes_between_members_as_percent_of_their_mean_size": 5.0}, "r²SCAN against HSE06": {"on_each_member's_sign": {"agree": 2, "disagree": 0}, "on_each_pair's_order": {"agree": 1, "disagree": 0}, "mean_difference": 0.1, "mean_absolute_difference_as_percent_of_the_mean_size": 1.0, "mean_absolute_difference_in_changes_between_members_as_percent_of_their_mean_size": 10.0}}}]}